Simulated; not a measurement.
{"series": "Selective deposition: each precursor on a layer of aniline on bare cubic TaN(100), distorted", "what_changes": "the precursor", "about": "These values are gathered from the members' own records, and the series may have further members that aren't given here. A pair of members is compared in the methods that have both. The methods disagree on it if two put it in opposite orders, each by more than any stated margin, and it's otherwise too close to tell if one is within that margin. Signs are counted likewise. A percentage is null where the mean size is within the margin. Agreement between methods doesn't show that they're right.", "quantities": [{"quantity": "the whole precursor's adsorption energy on the full layer, in eV", "methods_and_checks": ["Plane-wave PAW DFT on slabs in the DFT code. Learned potentials proposed the structures, r²SCAN+rVV10 converged them, and any other method is a single point on those. Energies have no zero-point terms. Each member has the fastest of its searched reactions, by transition-state theory at 250 °C and 10 Pa, so the sort can change along the series. A product can fall back until its by-product leaves, or until a further step uses it up, which is assumed to take a second. An H atom that splits off an arriving molecule on a metal is assumed not to return. The layer is one packing in a small periodic cell, on an ideal slab, and a missing molecule repeats in every cell. A real layer has a range of gaps, and boundaries and dirt, and can spread aside to make room. A co-reactant can also change it, as by hydrolysing a silane's remaining ligands. So these numbers don't say whether a real film grows. No barrier in a layer has been checked against a measurement. Forty cases on layers were searched again, from another seed and with twice the effort. In r²SCAN+rVV10, 76 bound states moved by 0.06 eV on average (5% of the binding), and three were lower by 0.2 to 0.9 eV. 126 reactions' tops moved by 0.15 eV (13% of their mean distance from the gas's level): 12 were lower by 0.2 to 1.3 eV, and 14 higher by 0.2 to 1.0. So the fastest rate at 250 °C moved over a hundredfold on 17 of 75 faces. Both searches share their potentials and their rules for sites, and can miss the same path. These are calculated steps on ideal slabs, and no forecast of whether or where a film grows, even where the methods agree. A rule that we built on such steps called 22 of 50 published cases of selective deposition rightly (44%), where always saying “no selectivity” gets 25. Our TaN(100) has only three planes, which may be too few. "], "members": [{"member": "MoO₂Cl₂ [dichlorodioxomolybdenum]", "note": "It's held by a transfer of charge, with no bond, and so this depends on its coverage.", "r²SCAN+rVV10": -1.49, "rev-vdW-DF2": -1.13, "optB88-vdW": -1.4}, {"member": "Ru(EtCp)₂ [bis(ethylcyclopentadienyl)ruthenium]", "r²SCAN+rVV10": -0.69, "rev-vdW-DF2": -0.61, "optB88-vdW": -0.87}]}, {"quantity": "the energy of the fastest reaction's top on the full layer, from the reactants, in eV", "methods_and_checks": ["Plane-wave PAW DFT on slabs in the DFT code. Learned potentials proposed the structures, r²SCAN+rVV10 converged them, and any other method is a single point on those. Energies have no zero-point terms. Each member has the fastest of its searched reactions, by transition-state theory at 250 °C and 10 Pa, so the sort can change along the series. A product can fall back until its by-product leaves, or until a further step uses it up, which is assumed to take a second. An H atom that splits off an arriving molecule on a metal is assumed not to return. The layer is one packing in a small periodic cell, on an ideal slab, and a missing molecule repeats in every cell. A real layer has a range of gaps, and boundaries and dirt, and can spread aside to make room. A co-reactant can also change it, as by hydrolysing a silane's remaining ligands. So these numbers don't say whether a real film grows. No barrier in a layer has been checked against a measurement. Forty cases on layers were searched again, from another seed and with twice the effort. In r²SCAN+rVV10, 76 bound states moved by 0.06 eV on average (5% of the binding), and three were lower by 0.2 to 0.9 eV. 126 reactions' tops moved by 0.15 eV (13% of their mean distance from the gas's level): 12 were lower by 0.2 to 1.3 eV, and 14 higher by 0.2 to 1.0. So the fastest rate at 250 °C moved over a hundredfold on 17 of 75 faces. Both searches share their potentials and their rules for sites, and can miss the same path. These are calculated steps on ideal slabs, and no forecast of whether or where a film grows, even where the methods agree. A rule that we built on such steps called 22 of 50 published cases of selective deposition rightly (44%), where always saying “no selectivity” gets 25. Our TaN(100) has only three planes, which may be too few. "], "members": [{"member": "MoO₂Cl₂ [dichlorodioxomolybdenum]", "note": "MoO₂Cl₂ → MoOCl₂* + O*. Its top is a constrained structure, and no saddle. Somewhere on its path other bonds changed too, or an inhibitor was pushed up.", "rev-vdW-DF2": -0.73, "optB88-vdW": -0.91}, {"member": "Ru(EtCp)₂ [bis(ethylcyclopentadienyl)ruthenium]", "note": "Ru(EtCp)₂ → C₁₄H₁₇Ru* + H*, by C–H scission, on the face's metal atoms.", "r²SCAN+rVV10": 1.68, "rev-vdW-DF2": 1.8, "optB88-vdW": 1.54}]}, {"quantity": "the whole precursor's adsorption energy on the layer with one molecule missing, in eV", "methods_and_checks": ["Plane-wave PAW DFT on slabs in the DFT code. Learned potentials proposed the structures, r²SCAN+rVV10 converged them, and any other method is a single point on those. Energies have no zero-point terms. Each member has the fastest of its searched reactions, by transition-state theory at 250 °C and 10 Pa, so the sort can change along the series. A product can fall back until its by-product leaves, or until a further step uses it up, which is assumed to take a second. An H atom that splits off an arriving molecule on a metal is assumed not to return. The layer is one packing in a small periodic cell, on an ideal slab, and a missing molecule repeats in every cell. A real layer has a range of gaps, and boundaries and dirt, and can spread aside to make room. A co-reactant can also change it, as by hydrolysing a silane's remaining ligands. So these numbers don't say whether a real film grows. No barrier in a layer has been checked against a measurement. Forty cases on layers were searched again, from another seed and with twice the effort. In r²SCAN+rVV10, 76 bound states moved by 0.06 eV on average (5% of the binding), and three were lower by 0.2 to 0.9 eV. 126 reactions' tops moved by 0.15 eV (13% of their mean distance from the gas's level): 12 were lower by 0.2 to 1.3 eV, and 14 higher by 0.2 to 1.0. So the fastest rate at 250 °C moved over a hundredfold on 17 of 75 faces. Both searches share their potentials and their rules for sites, and can miss the same path. These are calculated steps on ideal slabs, and no forecast of whether or where a film grows, even where the methods agree. A rule that we built on such steps called 22 of 50 published cases of selective deposition rightly (44%), where always saying “no selectivity” gets 25. Our TaN(100) has only three planes, which may be too few. "], "members": [{"member": "MoO₂Cl₂ [dichlorodioxomolybdenum]", "r²SCAN+rVV10": -6.05, "rev-vdW-DF2": -5.14, "optB88-vdW": -5.42}, {"member": "Ru(EtCp)₂ [bis(ethylcyclopentadienyl)ruthenium]", "r²SCAN+rVV10": -0.82, "rev-vdW-DF2": -0.67, "optB88-vdW": -0.96}]}, {"quantity": "the energy of the fastest reaction's top on the layer with one molecule missing, from the reactants, in eV", "methods_and_checks": ["Plane-wave PAW DFT on slabs in the DFT code. Learned potentials proposed the structures, r²SCAN+rVV10 converged them, and any other method is a single point on those. Energies have no zero-point terms. Each member has the fastest of its searched reactions, by transition-state theory at 250 °C and 10 Pa, so the sort can change along the series. A product can fall back until its by-product leaves, or until a further step uses it up, which is assumed to take a second. An H atom that splits off an arriving molecule on a metal is assumed not to return. The layer is one packing in a small periodic cell, on an ideal slab, and a missing molecule repeats in every cell. A real layer has a range of gaps, and boundaries and dirt, and can spread aside to make room. A co-reactant can also change it, as by hydrolysing a silane's remaining ligands. So these numbers don't say whether a real film grows. No barrier in a layer has been checked against a measurement. Forty cases on layers were searched again, from another seed and with twice the effort. In r²SCAN+rVV10, 76 bound states moved by 0.06 eV on average (5% of the binding), and three were lower by 0.2 to 0.9 eV. 126 reactions' tops moved by 0.15 eV (13% of their mean distance from the gas's level): 12 were lower by 0.2 to 1.3 eV, and 14 higher by 0.2 to 1.0. So the fastest rate at 250 °C moved over a hundredfold on 17 of 75 faces. Both searches share their potentials and their rules for sites, and can miss the same path. These are calculated steps on ideal slabs, and no forecast of whether or where a film grows, even where the methods agree. A rule that we built on such steps called 22 of 50 published cases of selective deposition rightly (44%), where always saying “no selectivity” gets 25. Our TaN(100) has only three planes, which may be too few. "], "members": [{"member": "MoO₂Cl₂ [dichlorodioxomolybdenum]", "note": "MoO₂Cl₂ → MoO₂Cl* + Cl*. Its top is a constrained structure, and no saddle. The single point of the reaction's top lies 0.06 eV below the run that made its structure, so the two are probably in different electronic states.", "r²SCAN+rVV10": -5.21, "rev-vdW-DF2": -4.43, "optB88-vdW": -4.76}, {"member": "Ru(EtCp)₂ [bis(ethylcyclopentadienyl)ruthenium]", "note": "Ru(EtCp)₂ → C₁₄H₁₇Ru* + H*, by C–H scission, on the face's metal atoms.", "r²SCAN+rVV10": 0.56, "rev-vdW-DF2": 0.9, "optB88-vdW": 0.57}]}]}